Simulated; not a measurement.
{"formula": "Fr4AuBr3", "space_group": "Cmmm", "property": "effective masses", "method": {"name": "r²SCAN+rVV10 without spin–orbit coupling or phonons, as the bare bands' conductivity masses, averaged over each edge's carriers at 300 K", "program": "The DFT code and BoltzTraP2 26.3.1"}, "notes": ["A carrier's mass is the harmonic mean over directions.", "The distance to the next band is the least at one k-point, among the states within 0.1 eV of the edge.", "Spin–orbit coupling on its heavy atoms can change the masses markedly.", "Coordinates of k are in the reciprocal axes of the conventional cell.", "The remaining notes are on the crystal's structure and ground state.", "Nearly all the compounds of Fr from which the hull is built are copies of like elements' compounds, so a missing competing phase is likelier than usual.", "In our tests on compounds of Rh, Ir, Pd, Pt or Au with oxygen or a halogen, the gap in r²SCAN+rVV10 was typically 30 to 50% narrower than HSE06's, which may itself be too wide."], "caution": "Some of these results are doubtful; see the notes after them.", "values": {"electron_mass_mₑ": 0.61, "electron_masses_by_direction_mₑ": {"along a": 0.43, "along c": 0.45, "along b": 2.3}, "electron_density_of_states_mass_mₑ": 1.1, "effective_density_of_conduction_states_at_300_K_per_cm3": 2.7e+19, "conduction_bottom_at": "zone-boundary point k = (0.5, 0.5, 0)", "distance_to_the_next_conduction_band_eV": 0.53, "hole_mass_mₑ": 3.0, "hole_masses_by_direction_mₑ": {"along c": 1.8, "along b": 3.5, "along a": 7.3}, "hole_density_of_states_mass_mₑ": 3.8, "effective_density_of_valence_states_at_300_K_per_cm3": 1.9e+20, "valence_top_at": "zone-boundary point k = (0.5, 0.5, 0.5)", "distance_to_the_next_valence_band_eV": 0.92}, "structure": {"cell": {"a": 10.393, "b": 14.666, "c": 5.178}, "sites": [["Fr", "4g", 0.2521, 0, 0], ["Fr", "4j", 0, 0.2516, 0.5], ["Au", "2c", 0.5, 0, 0.5], ["Br", "2d", 0, 0, 0.5], ["Br", "4e", 0.25, 0.25, 0]], "relaxed_in": "r²SCAN+rVV10", "starting_structure": "a guess, made by putting other elements into another crystal's structure, with its cell estimated from like compounds, by learned potentials and a fit to DFT's volumes"}, "ground_state": {"method": "r²SCAN+rVV10", "program": "dft", "energy_above_hull_meV_per_atom": 70, "magnetic_order": "none"}, "notes_on_the_results": {"on_the_method": {"known_error": "We have no test on bands as narrow as its holes', whose masses depend strongly on the functional, and whose real carriers often hop as small polarons, while in our tests the electrons' masses of 12 semiconductors were 8% off HSE06's."}}, "run_times": {"this_property": ["r²SCAN+rVV10 single point with band energies (8 atoms, 32 k-points, bands at 33 k-points): 52 s on 4 vCPUs (Intel Xeon).", "r²SCAN+rVV10 single point with band energies, 5 runs (8 atoms, 32 k-points): from 17 s (bands at 186 k-points) to 37 s (bands at 320 k-points) on 16 vCPUs (Intel Xeon), summing to 2.4 min.", "BoltzTraP2, band interpolation and Boltzmann transport (8 atoms, 2 bands, 531 irreducible k-points): 7 s on 4 vCPUs (AMD EPYC).", "Together these used 43 vCPU-minutes."]}}